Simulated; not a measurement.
{"property": "how strain changes a point defect's energies", "host": "bixbyite Y2O3", "formula": "Y2O3", "defect": "Al on a site of Y paired with F on a site of O", "symbol": "Al_Y–F_O", "method": "Plane-wave PAW DFT, in a supercell of 160 sites with one k-point away from Γ, Gaussian smearing of 0.01 eV and no symmetry, at 0 K and without vibrations, dispersion or spin–orbit coupling. Each charge starts from its own lowest site, structure and spin, which a search of many sites, rebonded shapes and random moves had found in r²SCAN and HSE06, without strain and with an older build. HSE06 relaxed the atoms to 0.005 eV/Å without strain, and to 0.01 at each strain of the series. DD-r²SCAN and r²SCAN each moved the atoms again, without strain. Each method has its own lattice and elastic constants, and its cutoff's middle is 510 eV in HSE06, 570 eV in DD-r²SCAN and 570 eV in r²SCAN. DD-r²SCAN is a dielectric-dependent global hybrid on r²SCAN, whose 26.7% of exact exchange is the inverse of r²SCAN's optical permittivity. Each relaxed cell was searched for lower electronic states, with an open shell's net spin held. A strained one starts from the unstrained structure and magnetic order, so another form may come lower under strain. Dipoles come from the stress less the perfect supercell's, averaged over the defect's own symmetry. Charged formation energies have Kumagai and Oba's correction, with r²SCAN's static permittivity and its slope in the strain. Their dipoles take the band edge's own slope, in place of the program's estimated offset.", "known_error": "Against measurements, and as a share of their mean size, HSE06 missed the volumes of 12 dopants in Si, Ge, GaAs and diamond by 20% on average, the pressure shifts of 16 levels in Si, Ge, GaAs and InP by 19%, and the traceless dipoles of 6 defects in Si and diamond by 26%, with every clear sign right. Most of those levels' shifts are largely the band's own. No other host was checked, and so no oxide or nitride.", "definitions": "Strain and stress are positive in tension. The conventional cell's a lies along x and its b in the plane of x and y, and tensors are listed as xx, yy, zz, yz, xz and xy. The elastic dipole is minus the formation energy's slope in the strain, with the atoms' chemical potentials fixed. The relaxation volume is that energy's slope in the pressure, where 1 Å³ is 6.24 meV/GPa. It's the crystal's change of volume at a fixed number of sites. An atom's listed neighbours are only its nearest, and may leave out bonds that are over about a tenth longer. A charged defect's values depend on where its electrons go, and have the Fermi level tied to the valence band's top unless they name the conduction band. Where a strain splits either edge, dipoles and slopes take its mean, while the series takes the highest valence state and the lowest conduction one. Under biaxial strain the crystal is a film on the named plane with a free face, and under uniaxial stress a bar along the named direction with free sides, both by linear elasticity. Slopes are for the printed orientation under each equivalent plane or direction. The series takes at each sign the one that lowers the energy most, as if the defect could turn. Each charge is oriented and turned by itself, so the difference of two charges' printed slopes needn't be a level's. The values hold only for the printed form and its copies under the host's symmetry. Any form on an unlike site or along an unlike bond wasn't strained, though it can lie close in energy and have slopes of the other sign.", "notes": ["By the search it can also take the charge +2, at which it wasn't strained.", "All the methods share a supercell and k-point that needn't have the host's symmetry. Where an unpaired electron has nearly equal orbitals to choose from, that can pick one or turn the dipole."], "host_crystal": {"space_group": "Ia-3", "a_b_c_Å": {"HSE06": [10.587, 10.587, 10.587], "DD-r²SCAN": [10.566, 10.566, 10.566], "r²SCAN": [10.609, 10.609, 10.609]}, "volume_per_atom_Å3": {"HSE06": 14.83, "DD-r²SCAN": 14.75, "r²SCAN": 14.93}, "bulk_modulus_GPa": {"HSE06": 149, "DD-r²SCAN": 156, "r²SCAN": 149}, "elastic_constants_in_HSE06_GPa": {"C11": 226, "C12": 110, "C44": 76}, "band_gap_eV": {"HSE06": 5.69, "DD-r²SCAN": 6.87, "r²SCAN": 4.67}, "gap_under_pressure_meV_per_GPa": {"HSE06": 28.9, "DD-r²SCAN": 29.2, "r²SCAN": 27.2}, "dipole_to_add_per_unit_charge_for_the_conduction_band_in_HSE06_eV": [4.3, 4.3, 4.3, 0.0, 0.0, 0.0]}, "states": [{"charge": 1, "net_spin_μB": 0, "structure_in_HSE06": {"point_group_within_0.1_Å": "1", "in_words": "One Al has 4 O at 1.82 to 1.89 Å, and lies 0.27 Å from a site of Y, which in the perfect crystal has 6 neighbours at a mean 2.28 Å. One F has 3 Y at 2.25 to 2.30 Å, and lies 0.40 Å from a site of O, which in the perfect crystal has 4 neighbours at a mean 2.28 Å. The host's other largest moves are O by 0.53 Å and O by 0.49 Å.", "nearest_atoms_Å": ["F -0.86 0.76 -0.89", "Al 0.86 -0.76 0.89", "O 2.06 -1.77 1.81", "O 1.99 0.32 -0.12", "O -0.02 -1.91 -0.31", "O -0.03 0.54 1.93", "Y -1.73 -1.10 -1.81", "Y 0.99 1.96 -1.46", "Y -1.70 1.94 0.91"]}, "Bader_charges_and_volumes_in_HSE06": "Al +2.55 e and 3.9 Å³; F -0.86 e and 13.7 Å³; the perfect host's O -1.49 e and 16.2 Å³; the perfect host's Y +2.23 e and 12.8 Å³", "elastic_dipole_eV": {"HSE06": [-12.8, -11.3, -11.4, -1.7, -0.7, 0.4], "DD-r²SCAN": [-13.9, -12.4, -12.4, -1.9, -0.7, 0.3], "r²SCAN": [-13.1, -11.6, -11.7, -1.8, -0.7, 0.3]}, "relaxation_volume_Å3": {"HSE06": -12.7, "DD-r²SCAN": -13.2, "r²SCAN": -13.0}, "relaxation_volume_with_the_Fermi_level_at_the_conduction_band_Å3": {"HSE06": -8.1, "DD-r²SCAN": -8.6, "r²SCAN": -8.7}, "slopes_of_the_formation_energy": {"meV_per_%_of_biaxial_strain": {"(0 0 1)": {"HSE06": 130, "DD-r²SCAN": 139, "r²SCAN": 129}, "(0 1 0)": {"HSE06": 131, "DD-r²SCAN": 140, "r²SCAN": 131}, "(1 0 0)": {"HSE06": 101, "DD-r²SCAN": 110, "r²SCAN": 101}}, "meV_per_%_of_strain_under_uniaxial_stress": {"[1 1 0]": {"HSE06": 48, "DD-r²SCAN": 53, "r²SCAN": 48}, "[1 -1 0]": {"HSE06": 56, "DD-r²SCAN": 59, "r²SCAN": 55}, "[1 0 -1]": {"HSE06": 45, "DD-r²SCAN": 48, "r²SCAN": 44}, "[1 0 1], [0 1 1]": {"HSE06": 61, "DD-r²SCAN": 66, "r²SCAN": 62}, "[0 1 -1]": {"HSE06": 20, "DD-r²SCAN": 22, "r²SCAN": 19}}}}, {"charge": 0, "net_spin_μB": 1, "structure_in_HSE06": {"point_group_within_0.04_Å": "1", "in_words": "One Al has 4 O at 1.82 to 1.88 Å, and lies 0.29 Å from a site of Y, which in the perfect crystal has 6 neighbours at a mean 2.28 Å. One F has 3 Y at 2.26 to 2.36 Å, and lies 0.37 Å from a site of O, which in the perfect crystal has 4 neighbours at a mean 2.28 Å. The host's other largest moves are O by 0.56 Å, O by 0.51 Å and O by 0.32 Å. The largest moments, in μB, are 0.26 on Y.", "nearest_atoms_Å": ["F -0.86 0.77 -0.86", "Al 0.86 -0.77 0.86", "O 2.05 -1.78 1.80", "O -0.03 0.46 1.91", "O 1.99 0.31 -0.14", "O -0.04 -1.92 -0.32", "Y -1.75 -1.09 -1.80", "Y 0.97 1.97 -1.47", "Y -1.63 2.01 1.00", "O -0.82 -2.21 2.55"]}, "Bader_charges_and_volumes_in_HSE06": "Al +2.55 e and 3.9 Å³; F -0.86 e and 13.9 Å³", "elastic_dipole_eV": {"HSE06": [-10.0, -9.2, -8.8, -1.7, -1.8, -0.7], "DD-r²SCAN": [-11.0, -10.2, -9.8, -1.8, -1.9, -0.8], "r²SCAN": [-10.4, -9.5, -9.3, -1.8, -1.8, -0.8]}, "relaxation_volume_Å3": {"HSE06": -10.1, "DD-r²SCAN": -10.6, "r²SCAN": -10.4}, "slopes_of_the_formation_energy": {"meV_per_%_of_biaxial_strain": {"(0 0 1)": {"HSE06": 106, "DD-r²SCAN": 113, "r²SCAN": 106}, "(0 1 0)": {"HSE06": 99, "DD-r²SCAN": 107, "r²SCAN": 101}, "(1 0 0)": {"HSE06": 82, "DD-r²SCAN": 90, "r²SCAN": 83}}, "meV_per_%_of_strain_under_uniaxial_stress": {"[1 1 0]": {"HSE06": 51, "DD-r²SCAN": 56, "r²SCAN": 52}, "[1 -1 0]": {"HSE06": 34, "DD-r²SCAN": 36, "r²SCAN": 33}, "[1 0 -1]": {"HSE06": 19, "DD-r²SCAN": 21, "r²SCAN": 19}, "[1 0 1]": {"HSE06": 61, "DD-r²SCAN": 66, "r²SCAN": 63}, "[0 1 -1]": {"HSE06": 13, "DD-r²SCAN": 15, "r²SCAN": 12}, "[0 1 1]": {"HSE06": 53, "DD-r²SCAN": 58, "r²SCAN": 55}}}}, {"charge": -1, "net_spin_μB": 0, "structure_in_HSE06": {"point_group_within_0.1_Å": "1", "in_words": "One Al lies between the sites, with 3 O at 1.82 to 1.87 Å. One F has 3 Y at 2.25 to 2.38 Å, and lies 0.31 Å from a site of O, which in the perfect crystal has 4 neighbours at a mean 2.28 Å. A site of Y, which in the perfect crystal has 6 neighbours at a mean 2.28 Å, is empty, with 3 O at 2.00 to 2.08 Å, 1 F at 2.56 Å and 2 O at 2.67 Å from its middle. The host's other largest moves are O by 0.35 Å and O by 0.34 Å.", "nearest_atoms_Å": ["F -0.92 1.43 1.21", "Al 0.88 -1.00 -0.93", "O 1.51 -1.50 0.72", "O 1.47 0.71 -1.18", "O -0.69 -1.84 -1.49", "Y 0.42 2.29 2.80", "Y -2.34 2.25 -0.37", "Y -2.30 -0.11 2.39", "O -1.43 1.06 -1.94", "O -1.41 -1.83 1.46"]}, "Bader_charges_and_volumes_in_HSE06": "Al +1.43 e and 11.1 Å³; F -0.86 e and 15.7 Å³", "elastic_dipole_eV": {"HSE06": [1.9, 1.1, 3.1, 3.5, -4.8, -5.2], "DD-r²SCAN": [1.4, 0.6, 2.5, 3.7, -5.0, -5.5], "r²SCAN": [1.4, 0.7, 2.5, 3.5, -4.7, -5.1]}, "relaxation_volume_Å3": {"HSE06": 2.2, "DD-r²SCAN": 1.5, "r²SCAN": 1.7}, "relaxation_volume_with_the_Fermi_level_at_the_conduction_band_Å3": {"HSE06": -2.5, "DD-r²SCAN": -3.1, "r²SCAN": -2.7}, "slopes_of_the_formation_energy": {"meV_per_%_of_biaxial_strain": {"(0 0 1)": {"HSE06": 0, "DD-r²SCAN": 5, "r²SCAN": 5}, "(0 1 0)": {"HSE06": -39, "DD-r²SCAN": -33, "r²SCAN": -33}, "(1 0 0)": {"HSE06": -23, "DD-r²SCAN": -18, "r²SCAN": -18}}, "meV_per_%_of_strain_under_uniaxial_stress": {"[1 1 0]": {"HSE06": 62, "DD-r²SCAN": 68, "r²SCAN": 63}, "[1 -1 0]": {"HSE06": -62, "DD-r²SCAN": -63, "r²SCAN": -59}, "[1 0 -1]": {"HSE06": -73, "DD-r²SCAN": -73, "r²SCAN": -69}, "[1 0 1]": {"HSE06": 42, "DD-r²SCAN": 46, "r²SCAN": 43}, "[0 1 -1]": {"HSE06": 33, "DD-r²SCAN": 37, "r²SCAN": 35}, "[0 1 1]": {"HSE06": -51, "DD-r²SCAN": -51, "r²SCAN": -49}}}}], "levels": [{"transition": "(+1/0)", "above_the_valence_band_eV": {"HSE06": 5.01, "DD-r²SCAN": 5.74, "r²SCAN": 4.19}, "growth_of_its_distance_from_the_valence_band_meV_per_GPa": {"HSE06": 17, "DD-r²SCAN": 16, "r²SCAN": 16}, "growth_of_its_distance_from_the_conduction_band_meV_per_GPa": {"HSE06": 12, "DD-r²SCAN": 13, "r²SCAN": 11}}, {"transition": "(0/-1)", "notes": ["These charges' lowest forms are different centres, on unlike sites, along unlike axes or with their parts exchanged. So this level and its shifts hold only if the defect can move from one to the other."], "above_the_valence_band_eV": {"HSE06": 5.1, "DD-r²SCAN": 6.07, "r²SCAN": 4.45}, "growth_of_its_distance_from_the_valence_band_meV_per_GPa": {"HSE06": 76, "DD-r²SCAN": 76, "r²SCAN": 76}, "growth_of_its_distance_from_the_conduction_band_meV_per_GPa": {"HSE06": -47, "DD-r²SCAN": -47, "r²SCAN": -48}}], "agreement_of_the_methods": "Each of the defect's volumes and slopes has 3 methods. Of the 34 that aren't close to zero, they agree on every sign, and their range is a median 8% of the largest size. They agree on the order of the charges' volumes.", "series_in_HSE06": {"hydrostatic_pressure": {"volume_change_%": [-1.5, 0.0, 1.5], "pressure_GPa": [2.31, 0.0, -2.16], "band_gap_eV": [5.75, 5.685, 5.621], "charge_+1": {"change_in_formation_energy_meV": [-184, 0, 169], "the_same_at_the_conduction_band_meV": [-119, 0, 105], "mean_distance_from_Al_to_its_4_nearest_O_Å": [1.86, 1.862, 1.866], "mean_distance_from_F_to_its_3_nearest_Y_Å": [2.268, 2.28, 2.293]}, "charge_0": {"change_in_formation_energy_meV": [-147, 0, 134], "mean_distance_from_Al_to_its_4_nearest_O_Å": [1.845, 1.85, 1.855], "mean_distance_from_F_to_its_3_nearest_Y_Å": [2.286, 2.299, 2.311]}, "charge_-1": {"change_in_formation_energy_meV": [25, 0, -34], "mean_distance_from_Al_to_its_3_nearest_O_Å": [1.835, 1.843, 1.85], "mean_distance_from_F_to_its_3_nearest_Y_Å": [2.293, 2.302, 2.311]}, "(+1/0)_above_the_valence_band_eV": [5.042, 5.005, 4.97], "(0/-1)_between_different_centres_above_the_valence_band_eV": [5.269, 5.096, 4.929], "notes": ["At +1.5%, the two levels of the charge 0 are in reverse order, so these forms give it no stable range there, though another of its centres might."]}, "biaxial_strain_on_(0 0 1)_unless_another_is_named": {"strain_%": [-2.0, -1.0, 0.0, 1.0, 2.0], "stress_GPa": [-4.82, -2.34, 0.0, 2.22, 4.31], "volume_change_per_unit_strain": 1.02, "band_gap_eV": [5.732, 5.714, 5.685, 5.617, 5.537], "rise_of_the_valence_top_beyond_its_mean_slope_meV": [33, 13, 0, 23, 56], "charge_+1": {"plane": ["(0 1 0)", "(0 1 0)", null, "(1 0 0)", "(1 0 0)"], "change_in_formation_energy_meV": [-254, -123, 0, 116, 227], "the_same_at_the_conduction_band_meV": [-207, -95, 0, 47, 79], "mean_distance_from_Al_to_its_4_nearest_O_Å": [1.857, 1.86, 1.862, 1.864, 1.865], "mean_distance_from_F_to_its_3_nearest_Y_Å": [2.269, 2.275, 2.28, 2.289, 2.298]}, "charge_0": {"plane": ["(0 0 1)", "(0 0 1)", null, "(1 0 0)", "(1 0 0)"], "change_in_formation_energy_meV": [-225, -109, 0, 78, 147], "mean_distance_from_Al_to_its_4_nearest_O_Å": [1.842, 1.846, 1.85, 1.853, 1.856], "mean_distance_from_F_to_its_3_nearest_Y_Å": [2.279, 2.289, 2.299, 2.308, 2.318]}, "charge_-1": {"plane": ["(0 0 1)", "(0 0 1)", null, "(0 1 0)", "(0 1 0)"], "change_in_formation_energy_meV": [-52, -18, 0, -63, -139], "mean_distance_from_Al_to_its_3_nearest_O_Å": [1.831, 1.837, 1.843, 1.848, 1.853], "mean_distance_from_F_to_its_3_nearest_Y_Å": [2.294, 2.297, 2.302, 2.307, 2.314]}, "(+1/0)_above_the_valence_band_eV": [5.033, 5.019, 5.005, 4.967, 4.925], "(0/-1)_between_different_centres_above_the_valence_band_eV": [5.27, 5.188, 5.096, 4.956, 4.811], "notes": ["At +1% and +2%, the two levels of the charge 0 are in reverse order, so these forms give it no stable range there, though another of its centres might."]}, "uniaxial_stress_along_[1 1 0]_unless_another_is_named": {"strain_%": [-1.0, 0.0, 1.0], "stress_GPa": [-1.86, 0.0, 1.8], "volume_change_per_unit_strain": 0.41, "band_gap_eV": [5.696, 5.685, 5.658], "rise_of_the_valence_top_beyond_its_mean_slope_meV": [5, 0, 8], "charge_+1": {"direction": ["[1 0 1]", null, "[0 1 -1]"], "change_in_formation_energy_meV": [-57, 0, 26], "the_same_at_the_conduction_band_meV": [-46, 0, -1], "mean_distance_from_Al_to_its_4_nearest_O_Å": [1.859, 1.862, 1.862], "mean_distance_from_F_to_its_3_nearest_Y_Å": [2.28, 2.28, 2.279]}, "charge_0": {"direction": ["[1 0 1]", null, "[0 1 -1]"], "change_in_formation_energy_meV": [-64, 0, 11], "mean_distance_from_Al_to_its_4_nearest_O_Å": [1.847, 1.85, 1.851], "mean_distance_from_F_to_its_3_nearest_Y_Å": [2.298, 2.299, 2.297]}, "charge_-1": {"direction": ["[1 1 0]", null, "[1 0 -1]"], "change_in_formation_energy_meV": [-70, 0, -82], "mean_distance_from_Al_to_its_3_nearest_O_Å": [1.837, 1.843, 1.843], "mean_distance_from_F_to_its_3_nearest_Y_Å": [2.298, 2.302, 2.301]}, "(+1/0)_above_the_valence_band_eV": [4.999, 5.005, 4.989], "(0/-1)_between_different_centres_above_the_valence_band_eV": [5.09, 5.096, 5.004]}}, "run_times": ["HSE06 relaxation and search for lower states of the perfect supercell, in the DFT code (160 atoms): 39 s on one H200.", "HSE06 relaxation and search for lower states, in the DFT code, 3 runs (160 atoms): 39 to 53 s each on one H100.", "HSE06 relaxations and searches for lower states under strain of the perfect supercell, in the DFT code, 5 runs (160 atoms): 63 to 134 s each on one H200.", "HSE06 relaxations and searches for lower states under strain of the perfect supercell, in the DFT code, 3 runs (160 atoms): 72 to 123 s each on one H100.", "HSE06 relaxations and searches for lower states under strain, in the DFT code, 3 runs (160 atoms): 240 to 296 s each on one H100.", "DD-r²SCAN relaxation and search for lower states of the perfect supercell, in the DFT code (160 atoms): 51 s on one H200.", "DD-r²SCAN relaxation and search for lower states, in the DFT code, 3 runs (160 atoms): 57 to 67 s each on one H100.", "r²SCAN relaxation and search for lower states of the perfect supercell, in the DFT code (160 atoms): 117 s on 16 vCPUs (AMD EPYC).", "r²SCAN relaxation and search for lower states, in the DFT code, 3 runs (160 atoms): 250 to 907 s each on 16 vCPUs (AMD EPYC 9755, Intel Xeon 6975P-C)."]}